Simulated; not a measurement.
{"formula": "LaAgAl3", "space_group": "I-4m2", "property": "orbital make-up of the electronic states", "method": {"name": "r²SCAN, with Löwdin's projections of the states", "program": "our DFT code", "known_error": "In our tests on 61 crystals, our DFT code and VASP agreed within 0.05 eV on a centre and 1 point on a share nine times in ten, but another choice of orbitals often changes a share by 10 to 60% of itself, and typically moves a centre by 0.1 eV, or by 0.3 for an early metal's d and 0.7 for a metal's p."}, "notes": ["Our DFT code projects the states on free atoms' orbitals, made orthogonal by Löwdin's method, and our own script averages over energy, so counts and shares are approximate.", "A shell's centre is the mean energy of the middle 80% of its filled states, over all its element's atoms, and its marks are the means around their 10% and 90% points. Its count includes its share of the bonds, so a formally empty shell has one too.", "Energies are from the Fermi level, and states are counted down to −12 eV, or −17 for La 5d and Al 3p. A shell may have gaps between its marks, so its centre is a mean and needn't be a level. Weight in a distant band can pull a mark far out, and the centre too.", "Densities of states are of both spins, and are converged to about 5%, except beside narrow peaks and in dips. Those at the Fermi level are averaged over about 0.1 eV, so beside a steep edge they take in its tail.", "The rest of the states lies in shells that aren't named, such as most elements' outer s, or in no orbital, as between the atoms. Most metals' empty p shells aren't projected on, so their neighbours' counts and shares take in part of that weight.", "The d shell of La is wide enough to take in part of the neighbours' states, so its weight in the filled states and at the Fermi level can be too high.", "The f shell of La is empty in the free atom, so its count is mixed in from other states, and its weight in the filled states and at the Fermi level depends much on the projection."], "values": {"filled_shells": {"La 5d": {"electrons_per_atom": 2.3, "centre_eV": -1.98, "lower_mark_eV": -6.0, "upper_mark_eV": -0.4}, "La 4f": {"electrons_per_atom": 0.1, "centre_eV": -1.59, "lower_mark_eV": -4.7, "upper_mark_eV": -0.2}, "Ag 4d": {"electrons_per_atom": 9.7, "centre_eV": -5.44, "lower_mark_eV": -6.2, "upper_mark_eV": -4.3}, "Al 3p": {"electrons_per_atom": 2.3, "centre_eV": -2.77, "lower_mark_eV": -6.5, "upper_mark_eV": -0.7}}, "states_at_the_fermi_level_per_eV_per_atom": 0.28, "mean_states_per_eV_per_atom_in_ranges_from_the_fermi_level": {"−1.5 to 0 eV": 0.53, "−0.3 to 0 eV": 0.32, "0 to 0.3 eV": 0.24, "0 to 1.5 eV": 0.35}, "shares_at_the_fermi_level_percent": {"Al 3p": 43, "La 5d": 40, "La 4f": 4, "Ag 4d": 3, "the rest": 10}, "states_at_the_fermi_level_per_eV_per_atom_of_its_element": {"La 5d": 0.56, "La 4f": 0.056, "Ag 4d": 0.047, "Al 3p": 0.2}}, "structure": {"cell": {"a": 4.349, "c": 11.179}, "sites": [["La", "2a", 0, 0, 0], ["Ag", "2c", 0, 0.5, 0.25], ["Al", "2d", 0, 0.5, 0.75], ["Al", "4e", 0, 0, 0.3847]], "relaxed_in": "r²SCAN", "starting_structure": "a guess, made by putting other elements into another crystal's structure, and relaxing or resizing it with learned potentials"}, "ground_state": {"method": "r²SCAN", "program": "our DFT code", "energy_above_hull_meV_per_atom": 22, "magnetic_order": "none"}, "notes_on_the_results": {"notes": ["Within 1.5 eV of the Fermi level the density of states, per eV and atom and averaged over about 0.1 eV, is highest (0.87) at −1.05 eV. It stays above half of that from −1.68 to −0.53 eV, which reaches beyond those 1.5 eV. Within 1.5 eV of the Fermi level it is lowest (0.18) at +0.75 eV.", "The remaining notes are on the crystal's structure and ground state.", "The crystal lies 22 meV per atom above another structure of this formula, one built by analogy with a form of PrAgAl₃, in space group I4mm."]}, "run_times": {"this_property": ["Our DFT code, r²SCAN single point with density of states (5 atoms, 9×9×9 k-mesh, 16×16×16 k-mesh for the density of states): 60 s on 4 vCPUs (Intel Xeon)."]}}